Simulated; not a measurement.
{"property": "nucleation of a metal on a surface: a small cluster, flat against heaped", "metal": "Ru", "atoms": 2, "substrate": "bare tetragonal W₂N(001), of the β-Mo₂N type", "series": ["Ru clusters on bare tetragonal W₂N(001), of the β-Mo₂N type, by the number of atoms", "Clusters of 2 atoms on bare tetragonal W₂N(001), of the β-Mo₂N type, by the metal", "Clusters of 2 Ru atoms, by the substrate"], "slab": "The slab was cut from the bulk crystal, with 4 atomic layers. The lowest 2 are held at the bulk's places. Its cell has 96 atoms. This ordered crystal is a model of the cubic phase, whose N atoms are disordered. So a structure in which the slab's atoms have moved far can count some of that gain as binding.", "method": "Plane-wave PAW DFT, with a dipole correction, a 3×3 k-mesh and 0.15 eV of Gaussian smearing, from which the energies are extrapolated to none. PBEsol (cutoff 510 eV) chose the structures. r²SCAN+rVV10 (510 eV) and RPBE (510 eV) relaxed those again wherever they give a value, with no wider search. All are on r²SCAN+rVV10's lattice. In the DFT code each final energy had a search for lower electronic states with collinear spins, which doesn't try every magnetic order. There is no spin–orbit, zero-point or thermal term, and no vibrations were calculated. The free atom is in each method's lowest state, which needn't be the real atom's.", "search": "The learned potentials PET-MAD-S v1.6.0 and PET-OMat-S v1.0.0 (with D3) and a third one relaxed 366 random, grown and altered starts, and any that split or came within 4.3 Å of its periodic image was dropped. PBEsol at 450 eV on a 2×2 k-mesh shifted off Γ began to relax 12 of their low structures, and went on with 5, of which 3 had the full settings. A potential also chose some of the relaxations' steps, but every structure here ends on DFT's own forces (at most 0.06 eV/Å, or 0.08 in the other relaxed methods).", "definitions": "A cluster is heaped if an atom sits on top of others, or stands over 1.2 Å above one and clearly further from the slab, so an upright one counts. Any other is called flat, and can be tilted, puckered or even three-dimensional. Either may be a saddle. One under which a bond of the slab has parted counts apart, as reacted. Reactions, alloying and defects weren't searched for. But for their difference, the energies are of the lower of flat and heaped, and a positive binding is a gain.", "known_errors": "This method missed our own marks against measurements. In r²SCAN+rVV10, dimers' binding on metals had a median error of 47% (0.09 eV; always guessing the measured median gives 34%), too strong in 6 of 14, with the right sign in 10 of 11 changes over 0.1 eV. Lone atoms' binding, nearly all on metals, had a median error of 26% (0.53 eV; always guessing the measured median gives 15%), too strong in 21 of 26, with the right sign in 48 of 62 changes over 0.1 eV. Whether the flat cluster of six is the lower gave the observed wetting in 50 of 59 pairs, and wrongly said 'wets' in 9 and 'does not wet' in 0, while guessing that metals alone are wetted gets 50. No nitride, silica or passivated face was among these. A search of twice the effort from another seed, on 25 random pairs of this sort, ended over 0.1 eV lower for 8 of 129 structures and as much higher for 1 (by at most 1.2 eV, or 11% of that one's binding against free atoms). It found 6 forms that the first hadn't, and missed 3. With a denser mesh (and a metal one layer thicker) or a wider sheet, the binding per atom of 12 clusters of four against free atoms moved by at most 0.09 eV (2%). Heaped less flat moved by at most 0.11 eV (10% of its mean size), but for one case whose new search missed the lowest heap, by 2.0 eV.", "doubts": ["Some of these results are doubtful; see the notes after them."], "energies_eV": {"binding per atom, against lone adatoms": {"PBEsol": -0.14, "r²SCAN+rVV10": -0.1, "RPBE": -0.31}, "binding of the last atom, against a lone adatom": {"PBEsol": -0.29, "r²SCAN+rVV10": -0.2, "RPBE": -0.62}, "energy per atom over the bulk metal": {"PBEsol": 1.3, "r²SCAN+rVV10": 1.15, "RPBE": 1.17}, "binding per atom, against free atoms": {"PBEsol": 6.47, "r²SCAN+rVV10": 5.52, "RPBE": 4.8}}, "agreement_on_the_sign": {"binding per atom, against lone adatoms": "all 3 methods agree"}, "forms_not_found": {"heaped": "The potentials' search gave no heaped structure, so DFT tried none."}, "reacted_over_the_lowest_intact_in_PBEsol_eV": -1.77, "structures_in_PBEsol": {"surface_cell_ang": [[12.1, 0.0], [0.0, 12.1]], "flat": {"shape": "a line", "raised_atoms": 0, "distances_between_neighbours_ang": [2.87], "each_atom's_nearest_in_the_slab_ang": ["W 2.49, W 2.50, W 2.58", "N 1.93"], "heights_over_the_clean_slab's_highest_atom_but_H_ang": [1.25, 1.3], "largest_move_of_a_slab_atom_but_H_ang": 0.71, "bader_charge_e": -0.76, "atoms'_Hirshfeld_moments_muB": [0.0, 0.0], "moment_of_the_cell_muB": 0.0, "work_function_eV": 4.03, "binding_within_the_cluster_lifted_off_and_frozen_eV": 2.21, "binding_of_that_frozen_cluster_to_the_slab_eV": 10.73, "distance_to_its_periodic_image_ang": 9.3, "atoms_from_its_middle_ang": ["Ru -0.31 -1.40 -0.03", "Ru 0.31 1.40 0.03"], "nearest_slab_atoms_ang": ["N -1.15 1.35 -1.23", "W 1.33 2.96 -1.47", "W 1.27 -0.19 -1.54", "W -2.08 -0.41 -1.49", "W 0.94 -3.11 -1.50", "W -1.93 -3.20 -1.58", "N 2.67 -1.73 -1.35", "W -0.48 -1.67 -3.32", "W -2.09 3.00 -1.63"]}, "reacted": {"shape": "a line", "distances_between_neighbours_ang": [2.62], "each_atom's_nearest_in_the_slab_ang": ["W 2.57, W 2.61, W 2.62, W 2.66", "N 1.96"], "heights_over_the_clean_slab's_highest_atom_but_H_ang": [1.19, 0.86], "slab_bonds_parted": {"N–W": 3}, "largest_move_of_a_slab_atom_but_H_ang": 1.91, "bader_charge_e": -0.83, "atoms'_Hirshfeld_moments_muB": [0.7, 0.1], "moment_of_the_cell_muB": 1.0, "work_function_eV": 4.17, "distance_to_its_periodic_image_ang": 9.5, "atoms_from_its_middle_ang": ["Ru -1.30 -0.02 0.17", "Ru 1.30 0.02 -0.17"], "nearest_slab_atoms_ang": ["N 3.25 -0.01 0.02", "W 0.05 1.69 -1.37", "W -0.04 -1.76 -1.25", "W -2.87 1.49 -1.27", "W -2.88 -1.48 -1.32", "W 3.32 -1.45 -1.30", "W 3.34 1.53 -1.21", "W 1.65 0.04 -3.06", "W -1.36 0.02 -3.03", "N -4.43 0.04 -1.05", "N -1.50 -3.18 -1.01"]}}, "lone_adatom": {"binding_against_the_free_atom_eV": {"PBEsol": 6.62, "r²SCAN+rVV10": 5.63, "RPBE": 5.11}, "in_PBEsol": {"each_atom's_nearest_in_the_slab_ang": ["W 2.55, W 2.55, W 2.64, W 2.65"], "heights_over_the_clean_slab's_highest_atom_but_H_ang": [1.35], "largest_move_of_a_slab_atom_but_H_ang": 0.13, "bader_charge_e": -0.54, "atoms'_Hirshfeld_moments_muB": [0.0], "moment_of_the_cell_muB": 0.0, "work_function_eV": 3.89}}, "free_atom's_unpaired_electrons": {"PBEsol": 4.0, "r²SCAN+rVV10": 4.0, "RPBE": 4.0}, "bulk_metal_cohesive_energy_eV": {"PBEsol": 7.77, "r²SCAN+rVV10": 6.67, "RPBE": 5.98}, "clean_slab_in_PBEsol": {"work_function_eV": 4.0}, "notes_on_the_results": {"doubts": ["With 1 and 2 Ru a reacted structure lies lower in PBEsol, so the intact ones that the energies use are only metastable.", "The clean slab is magnetic in r²SCAN+rVV10, which may be an artefact, and the energies there include whatever of that magnetism the metal quenches."]}, "run_times": ["relaxations with a learned potential, and not DFT, 5 runs (97 to 98 atoms): 1 to 10 s each on one shared H100.", "search for a cluster's structures on the learned potential PET-MAD-S v1.6.0, 2 runs (97 to 98 atoms): 380 to 678 s each on 8 vCPUs (AMD EPYC).", "search for a cluster's structures on the learned potential PET-OMat-S v1.0.0, 2 runs (97 to 98 atoms): 199 to 441 s each on 8 vCPUs (AMD EPYC).", "PBEsol points of a first look at a cluster, in the DFT code, 10 runs (97 to 98 atoms): 141 to 297 s each on 16 vCPUs (AMD EPYC, Intel Xeon).", "PBEsol points of a first look at a cluster (first steps chosen on PET-MAD-S v1.6.0, corrected to them), in the DFT code, 5 runs (97 to 98 atoms): 160 to 249 s each on 16 vCPUs (AMD EPYC).", "PBEsol points of a first look at a cluster (first steps chosen on PET-OMat-S v1.0.0, corrected to them), in the DFT code, 6 runs (97 to 98 atoms): 178 to 236 s each on 16 vCPUs (AMD EPYC).", "PBEsol points that relax a cluster, in the DFT code, 4 runs (98 atoms): 98 to 364 s each on 8 vCPUs (AMD EPYC).", "PBEsol points that relax a cluster (first steps chosen on PET-OMat-S v1.0.0, corrected to them), in the DFT code (98 atoms): 243 s on 16 vCPUs (AMD EPYC).", "PBEsol points that relax a cluster, with the search for lower states, in the DFT code, 3 runs (97 to 98 atoms): 463 to 1,135 s each on 32 vCPUs (AMD EPYC).", "PBEsol points that relax a cluster, with the search for lower states (first steps chosen on PET-OMat-S v1.0.0, corrected to them), in the DFT code, 3 runs (97 to 98 atoms): 363 to 492 s each on 32 vCPUs (AMD EPYC, Intel Xeon).", "r²SCAN+rVV10 points that relax a cluster, with the search for lower states, in the DFT code (98 atoms): 1,567 s on 32 vCPUs (AMD EPYC).", "RPBE points that relax a cluster, with the search for lower states, in the DFT code (98 atoms): 1,004 s on 32 vCPUs (Intel Xeon).", "PBEsol single points of a cluster lifted off its slab, with the search for lower states, in the DFT code (2 atoms): 68 s on 8 vCPUs (AMD EPYC).", "r²SCAN+rVV10 relaxation of a clean slab (96 atoms): 3,989 s on 16 vCPUs (AMD EPYC).", "PBEsol relaxation of a clean slab, 2 runs (96 atoms): 215 to 788 s each on 16 vCPUs (AMD EPYC).", "test of whether clusters break a slab's bonds, on the learned potential PET-MAD-S v1.6.0 (100 atoms): 282 s on 4 vCPUs (AMD EPYC).", "test of whether clusters break a slab's bonds, on the learned potential PET-OMat-S v1.0.0 (100 atoms): 205 s on 4 vCPUs (AMD EPYC).", "drawing of a cluster's random starts, 14 runs (97 to 102 atoms): 1 to 2 s each on 4 vCPUs (AMD EPYC).", "PBEsol points that relax a cluster (first steps chosen on PET-OMat-S v1.0.0, corrected to them), in the DFT code, 2 runs (97 atoms): 77 to 81 s each on 8 vCPUs (Intel Xeon).", "r²SCAN+rVV10 points that relax a cluster, with the search for lower states (first steps chosen on PET-OMat-S v1.0.0, corrected to them), in the DFT code (97 atoms): 1,087 s on 32 vCPUs (AMD EPYC).", "RPBE relaxation of a clean slab, 2 runs (96 atoms): 201 to 962 s each on 16 vCPUs (AMD EPYC).", "RPBE points that relax a cluster, with the search for lower states (first steps chosen on PET-OMat-S v1.0.0, corrected to them), in the DFT code (97 atoms): 538 s on 32 vCPUs (AMD EPYC).", "PBEsol single point of a clean slab, with the search for lower states, in the DFT code (96 atoms): 452 s on 16 vCPUs (AMD EPYC).", "PBEsol states of a free atom in the DFT code (1 atoms): 14 s on 8 vCPUs (AMD EPYC).", "PBEsol relaxation of a bulk metal in the DFT code (2 atoms): 10 s on 8 vCPUs (AMD EPYC).", "single point of the clean slab, with no result as it ran out of memory: 1,421 s on 16 vCPUs (AMD EPYC).", "r²SCAN+rVV10 single point of a clean slab, with the search for lower states, in the DFT code (96 atoms): 1,662 s on 32 vCPUs (AMD EPYC).", "r²SCAN+rVV10 states of a free atom in the DFT code (1 atoms): 43 s on 8 vCPUs (AMD EPYC).", "r²SCAN+rVV10 relaxation of a bulk metal in the DFT code (2 atoms): 17 s on 8 vCPUs (AMD EPYC).", "RPBE single point of a clean slab, with the search for lower states, in the DFT code (96 atoms): 807 s on 16 vCPUs (AMD EPYC).", "RPBE states of a free atom in the DFT code (1 atoms): 18 s on 8 vCPUs (AMD EPYC).", "RPBE relaxation of a bulk metal in the DFT code (2 atoms): 10 s on 8 vCPUs (AMD EPYC)."]}